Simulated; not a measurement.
{"material": "R-3m Al₄C₃(0001) on R3m MoS₂(0001)", "family": "junctions of semiconductors and insulators", "design": {"substrate": "MoS2 R3m", "film": "Al4C3", "fit": 1}, "method": "One abrupt interface between two stoichiometric slabs in vacuum, at 0 K, with the film strained to the substrate. Indices are on the axes of each space group's standard setting. Each crystal was relaxed beforehand in r²SCAN+rVV10 in VASP. The learned potential PET-MAD ranked its faces and endings, and with D3 chose the arrangement, and but for magnetic metals and some other magnets set the film's thinning and inner displacements and each slab's far face, which DFT holds as they are. r²SCAN+rVV10 in our DFT code (PAW, 480 eV, dipole correction) relaxed up to 6 Å on each side of the interface, and the same atoms of each slab alone, for up to three pairs of endings. The values are those of the pair with the highest work of separation less the cost of its two cuts, which is the potential's less what the bare slabs gain in DFT. Band edges are those of the unstrained bulk crystals in HSE06, plus any spin–orbit shift from r²SCAN in VASP, lined up by the atoms' potentials in each slab's middle, and followed to the interface along any field there.", "check_against_measurements": {"summary": "The valence offsets were compared with published measurements on 103 pairs, whatever face was measured, and the conduction offsets on 40, many of them derived from measured gaps. They were 0.91 and 0.93 eV off (root mean square). Half of the valence offsets were within 0.38 eV, but 19 missed by over 1 eV, and the worst by 3.9 eV. Sorted afterwards, those with a face that is said to be made neutral by a partly filled plane, or with a warning of a field, did no better than predicting no change, and those with a gap of over 6 eV were about 1.2 eV off. The work and the dipole are unchecked. About a fifth of the library was added after this comparison: most of its magnets, ordered alloys and semimetals, every crystal of over 24 atoms, and those with Pr, Nd or a noble gas.", "properties": {"valence offset": {"bar": "missed, with a mean error in a change of 0.92 eV, against a bar of 0.35 and 1.76 for predicting no change", "least_change_taken_as_resolved": "0.95 eV"}, "conduction offset": {"bar": "missed, with a mean error in a change of 0.70 eV, against a bar of 0.35 and 1.42 for predicting no change", "least_change_taken_as_resolved": "0.95 eV"}}}, "known_limit": "Our DFT code often warns that a k-mesh, which is shifted off Γ, lacks the crystal's symmetry. For 107 bulk crystals with that warning, the HSE06 gaps were within 0.1 eV of VASP's. Its effect on the slabs is untested.", "warnings": ["Nothing tests how far the two crystals would react in time, or whether this interface could be grown. Other faces, endings or oxygen contents can give very different values."], "caution": "Some of these results are doubtful; see the notes after them.", "substrate": {"formula": "MoS2", "space_group": "R3m", "lattice_lengths_A": [3.178, 3.178, 18.608], "face": "(0001)", "cells_in_the_ending": 1, "outer_planes_before_relaxing": "S, Mo at 1.6 Å", "on_the_relaxed_bare_face": "each element's outermost atom lies at a depth of 0.0 Å for S and 1.6 Å for Mo", "hse06_gap_eV": 1.41, "r2scan_rvv10_gap_without_spin_orbit_coupling_eV": 1.02, "spin_orbit_coupling_included": true, "bare_ionisation_energy_eV": 5.74, "bare_electron_affinity_eV": 4.32}, "film": {"formula": "Al4C3", "space_group": "R-3m", "lattice_lengths_A": [3.33, 3.33, 24.898], "face": "(0001)", "cells_in_the_ending": 1, "outer_planes_before_relaxing": "Al, C at 0.3 Å, Al at 2.2 Å", "on_the_relaxed_bare_face": "each element's outermost atom lies at a depth of 0.0 Å for Al and 0.3 Å for C", "note": "The lattice lengths are the unstrained crystal's, and the bare levels the strained film's.", "hse06_gap_eV": 2.14, "r2scan_rvv10_gap_without_spin_orbit_coupling_eV": 1.67, "spin_orbit_coupling_included": false, "bare_ionisation_energy_eV": 3.79, "bare_electron_affinity_eV": 1.65}, "fit": "1 cell of Al₄C₃(0001) on 1 of MoS₂(0001), with [2-1-10] along [1-210], in 8.7 Å² and 33 atoms; the film is strained by −4.6% and −4.6% in the plane and +0.8% along its normal", "values": {"valence_offset_eV": 0.75, "conduction_offset_eV": 1.48, "work_of_separation_J_per_m2": 0.78, "shortest_distance_across_A": 2.61, "interface_dipole_eV": -1.19, "alignment": "staggered (type II), with the lower conduction edge in MoS₂ and the higher valence edge in Al₄C₃"}, "standard_errors": {"valence_offset_eV": 0.2, "conduction_offset_eV": 0.2, "interface_dipole_eV": 0.2}, "definitions": {"valence_offset_eV": "The film's valence edge less the substrate's.", "conduction_offset_eV": "The film's conduction edge less the substrate's.", "work_of_separation_J_per_m2": "The energy to part the interface into two relaxed slabs, with the film still strained.", "shortest_distance_across_A": "The shortest distance between an atom of the substrate and one of the film.", "interface_dipole_eV": "How far joining raises the film's levels against the substrate's, from where a common vacuum level puts them.", "standard_errors": "Rough allowances for tied endings, a field in a slab, charge in r²SCAN's bands or a semimetal's gap on the k-mesh. They aren't statistical, and leave out the method's own error."}, "search": ["the learned potential PET-MAD, with D3's dispersion, relaxed 32 placings, and has a work of separation of 0.90 J/m² for this one", "MoS₂ ends, before relaxing and in one cell of its face, in S, Mo at 1.6 Å", "Al₄C₃ ends, before relaxing and in one cell of its face, in Al, C at 0.3 Å, Al at 2.2 Å"], "other_endings": [], "bonding": "shortest distance across 2.61 Å (Al–S, the film's atom first); contacts within 1.17 times their covalent radii and 0.7 Å of both atoms' shortest: Al–S 11.4 per nm² at 2.61 Å", "structure": {"cell_A": [[3.178, 0.0, 0.0], [-1.589, 2.752, 0.0], [0.0, 0.0, 61.44]], "symbols": "S Mo S S Mo S S Mo S S Mo S Al C Al C Al C Al Al C Al C Al C Al Al C Al C Al C Al", "substrate_atoms": 12, "positions_from_the_learned_potential_A": [[1.59, 0.93, 6.96], [-0.0, 0.01, 8.51], [1.59, 0.93, 10.06], [-0.0, 0.0, 13.1], [-0.0, 1.83, 14.65], [0.0, 0.0, 16.21], [-0.0, 1.83, 19.3], [1.59, 0.92, 20.86], [0.0, 1.83, 22.41], [1.58, 0.9, 25.42], [1.58, 2.73, 26.98], [1.58, 0.9, 28.51], [-0.03, 1.81, 54.48], [1.56, 0.89, 54.17], [1.56, 0.9, 52.24], [-0.03, 1.81, 51.21], [1.56, 2.73, 50.23], [1.56, 2.73, 48.32], [-0.03, 1.81, 47.96], [1.56, 2.73, 46.13], [-0.03, 1.81, 45.77], [-0.03, 1.82, 43.86], [1.56, 2.73, 42.86], [1.56, 0.9, 41.86], [1.56, 0.9, 39.95], [1.56, 2.73, 39.59], [1.56, 0.9, 37.76], [1.56, 2.73, 37.4], [1.56, 2.73, 35.49], [1.56, 0.9, 34.52], [-0.03, 1.81, 33.47], [-0.03, 1.81, 31.57], [1.56, 0.89, 31.19]], "relaxed_positions_A": [[1.59, 0.93, 6.96], [-0.0, 0.01, 8.51], [1.59, 0.93, 10.06], [0.0, 0.0, 13.1], [0.0, 1.83, 14.65], [0.0, 0.0, 16.21], [0.0, 1.83, 19.3], [1.59, 0.92, 20.86], [0.0, 1.83, 22.41], [1.57, 0.9, 25.46], [1.57, 2.74, 27.01], [1.57, 0.9, 28.56], [-0.02, 1.81, 54.5], [1.57, 0.89, 54.18], [1.57, 0.89, 52.26], [-0.02, 1.81, 51.23], [1.57, 2.73, 50.24], [1.57, 2.73, 48.33], [-0.02, 1.81, 47.97], [1.57, 2.73, 46.14], [-0.02, 1.81, 45.78], [-0.02, 1.81, 43.88], [1.57, 2.73, 42.88], [1.57, 0.89, 41.87], [1.57, 0.89, 39.97], [1.57, 2.73, 39.61], [1.57, 0.89, 37.78], [1.57, 2.73, 37.42], [1.57, 2.73, 35.5], [1.57, 0.9, 34.5], [-0.02, 1.81, 33.49], [-0.02, 1.81, 31.57], [1.56, 0.9, 31.17]], "largest_force_eV_per_A": 0.012}, "notes_on_the_results": {"warnings": ["In r²SCAN's narrower gaps the two crystals' bands overlap, so charge that passes between them may make the offsets too small."]}, "run_times": ["structure search with the learned potential PET-MAD and D3 (33 atoms): 112 s on 16 vCPUs (AMD EPYC).", "r²SCAN+rVV10 potentials and edges of a bulk crystal in our DFT code, 2 runs (3 to 7 atoms): 5 to 9 s each on 16 vCPUs (AMD EPYC).", "HSE06 band edges of a bulk crystal in our DFT code, 2 runs (3 to 7 atoms): 17 s each on 16 vCPUs (AMD EPYC).", "r²SCAN+rVV10 relaxation of a slab in our DFT code, 3 runs (12 to 33 atoms): 18 to 122 s each on 16 vCPUs (Intel Xeon).", "r²SCAN+rVV10 single point of a slab in our DFT code, 3 runs (12 to 33 atoms): 10 to 69 s each on 16 vCPUs (Intel Xeon)."]}